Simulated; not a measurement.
{"reaction": "Ta(CH3O)5 + HCl → Ta(CH3O)4Cl + CH3OH", "what": "Protolysis in the gas: the Cl of HCl takes the place of CH3O on Ta, and that leaves with its H.", "about": "One reaction of two uncharged molecules in the gas. The first is a precursor for atomic layer or chemical vapour deposition, a fragment of one or the product of its earlier exchanges, and the other a co-reactant, etchant, by-product or radical that it may meet. Such reactions run where doses overlap, and are only analogues of those on a surface. The reaction was listed by rule, so the same pair may react faster in another way, and its molecules may never have been made. Each is taken as a monomer, though some, such as BH3 and many of Al's, dimerise. Formulas show which atoms are joined, and no multiple bonds.", "method": {"program": "PySCF 2.15.1, in Gaussian basis sets with density fitting. Elements beyond Kr have scalar-relativistic core potentials, and lighter ones no relativity.", "search": "The learned potential OrbMol-v2 searched each molecule's shapes, conformers and spins. It sought the path from random guesses with the bonds half made, and by drawing the free molecules together, and followed each saddle down on both sides. Isomers of one complex are taken to interconvert freely.", "structures": "The lowest few forms of each molecule and the lowest path's saddles were relaxed in ωB97X-D3(BJ), in def2-TZVP with def2-SVP on C and H. So were that path's intermediates, and the reactants' complex and the deepest one where the potential binds them by over 34 kJ/mol, in one whole spin. That functional also gave the harmonic vibrations (by finite differences), the dipoles, the Mayer bond orders and the Hirshfeld charges, whose free atoms are spherical, spin-restricted Hartree–Fock ones.", "energies": "Single points on those structures in def2-TZVPD, with no counterpoise correction. ωB97M-V is the main method, and each molecule has the spin that is lowest in it. Open shells are unrestricted, and so is a singlet saddle, pair's complex or molecule with a partly filled d shell, where ωB97X-D3(BJ) finds that lower. Those states were tested for stability only in that functional, from which the others start. The d⁰ molecules of Cr, Ru and Os were tested too, unless a doubt says otherwise, but are taken as open shells only where all four functionals prefer that by 8 kJ/mol or more, since exact exchange favours it. Other singlet molecules are restricted and untested. r²SCAN has no exact exchange, and usually puts barriers too low. Spin–orbit coupling is left out, but for the levels of free O, OH and halogen atoms, which are from separate first-order PBE0 runs in our DFT code.", "thermal_terms": "Ideal gases at 1 bar, of rigid rotors with unscaled harmonic vibrations, each in one conformer. The entropy of modes under about 100 cm⁻¹ is damped by Grimme's formula. All the methods share these terms.", "rates": "Transition-state theory from the free reactants over each saddle, with Eckart's tunnelling. That is in series with their meeting, as hard spheres 5 Å across, and with the products' parting, by detailed balance with such a meeting (or for a single product, with its falling apart at kT/h). They're forward rates, in the limit of high pressure, with any complex in a steady state. An error of 10 kJ/mol changes one eightfold at 300 °C. The shared entropies' error can be tenfold too, and isn't in the spread."}, "known_errors": ["Against measurements on small molecules, ωB97M-V missed three of our five marks. Its reaction enthalpies are off by 7 kJ/mol on average (8%) in 27 cases with no transition metal, which passed, and by 20 (24%) in 14 with one, which missed. Its 16 rates of abstraction are off threefold on average, which passed. Its 12 other rates are off twentyfold, and their changes between like cases by 106%, which missed. The worst are its only two of transition metals: Ti(NMe2)4 with NH3 is ten million times too slow, for no known reason, and Fe(CO)4 with H2, which changes spin, 20,000 times too fast. Its 20 activation energies are off by 7 kJ/mol (42%), which missed. In that order CCSD(T), which lacks that Ti case, is off by 6%, 16%, elevenfold, eightfold and 21%. Four more cases have no calculated rate. Nearly all the rates are of silanes and germanes, and none is of Mo, W, Ru, Rh or Ir, nor of an exchange between centres, a silylation, an addition to an oxo or a transfer of O.", "In 47 random cases with a rate, most of them small, a separate search from other random starts gave one over ten times higher in 1 (2%), by 300,000 times, and over ten times lower in 2.", "DFT refines only the potential's lowest saddle for a stage, unless that fails. "], "molecules": {"Ta(CH3O)5": {"spin": "singlet", "reacting_bonds": ["Ta–O 1.92 Å, order 1.05"], "charges_e": ["Ta +0.87"], "dipole_D": 1.15, "symmetry_number": 1}, "HCl": {"spin": "singlet", "reacting_bonds": ["H–Cl 1.28 Å, order 0.99"], "dipole_D": 1.26, "symmetry_number": 1}, "Ta(CH3O)4Cl": {"spin": "singlet", "reacting_bonds": ["Ta–Cl 2.39 Å, order 0.93"], "charges_e": ["Ta +0.82"], "dipole_D": 2.04, "symmetry_number": 2}, "CH3OH": {"spin": "singlet", "reacting_bonds": ["H–O 0.96 Å, order 0.98"], "dipole_D": 1.78, "symmetry_number": 1}}, "reaction_enthalpy_at_298_K_kJ_mol": {"ωB97M-V": -28.4, "PW6B95-D3(BJ)": -33.9, "PBE0-D3(BJ)": -35.9, "r²SCAN-D4": -31.1, "range": "7.5 kJ/mol, 23% of their mean size", "signs": "agree"}, "of_which_zero_point_kJ_mol": 12.0, "reaction_entropy_at_298_K_J_mol_K": 10.1, "ωB97M-V_reaction_free_energy_at_1_bar_kJ_mol": {"100 °C": -32.5, "200 °C": -33.9, "300 °C": -35.2, "400 °C": -36.5}, "paths": [{"whole_spin": "singlet", "tries": 224, "path": "The lowest found. A lower one may exist.", "stages": [{"saddle_between": "the reactants' complex and the products' complex, by descents on the potential, whose saddle is like this one", "imaginary_mode_cm-1": "86i", "enthalpy_over_the_free_reactants_at_298_K_kJ_mol": {"ωB97M-V": -27.7, "PW6B95-D3(BJ)": -24.7, "PBE0-D3(BJ)": -35.3, "r²SCAN-D4": -36.9, "range": "12.2 kJ/mol, 39% of their mean size", "signs": "agree"}, "of_which_zero_point_kJ_mol": 4.1, "entropy_at_298_K_J_mol_K": -149.7, "parting": ["Ta–O 2.09 Å, order 0.62", "H–Cl 1.55 Å, order 0.58"], "forming": ["Ta–Cl 3.87 Å, order 0.09", "H–O 1.19 Å, order 0.43"], "charge_on_the_first_reactants_atoms_e": 0.29, "structure_Å": "Ta 0.00 0.00 0.00; C -2.94 0.69 0.77; H -2.61 1.06 1.75; H -3.21 -0.37 0.85; H -3.82 1.27 0.45; O -1.91 0.83 -0.21; C 2.68 -1.31 -0.93; H 2.55 -0.86 -1.93; H 3.68 -1.05 -0.55; H 2.62 -2.41 -1.02; O 1.70 -0.84 -0.05; C 0.33 2.32 2.18; H 1.38 2.63 2.33; H -0.14 2.16 3.17; H -0.22 3.09 1.62; O 0.32 1.10 1.47; C -0.58 -2.87 0.94; H 0.51 -3.03 0.90; H -0.91 -2.98 1.99; H -1.08 -3.63 0.33; O -0.92 -1.59 0.47; C -0.46 1.08 -2.93; H -0.11 0.55 -3.83; H -1.56 0.99 -2.85; H -0.20 2.15 -2.99; O 0.16 0.51 -1.80; Cl -1.52 3.50 -0.69; H -1.79 1.99 -0.46"}], "lowest_complexes_found": [{"what": "the products' complex", "enthalpy_over_the_free_reactants_at_298_K_kJ_mol": {"ωB97M-V": -100.1, "PW6B95-D3(BJ)": -97.9, "PBE0-D3(BJ)": -98.8, "r²SCAN-D4": -99.0, "range": "2.2 kJ/mol, 2% of their mean size", "signs": "agree"}, "entropy_at_298_K_J_mol_K": -150.3, "parting": ["Ta–O 2.34 Å, order 0.32", "H–Cl 2.39 Å, order 0.05"], "forming": ["Ta–Cl 2.47 Å, order 0.80", "H–O 0.97 Å, order 0.92"], "charge_on_the_first_reactants_atoms_e": 0.11}, {"what": "the reactants' complex", "enthalpy_over_the_free_reactants_at_298_K_kJ_mol": {"ωB97M-V": -27.7, "PW6B95-D3(BJ)": -27.3, "PBE0-D3(BJ)": -31.5, "r²SCAN-D4": -32.5, "range": "5.2 kJ/mol, 17% of their mean size", "signs": "agree"}, "entropy_at_298_K_J_mol_K": -133.6, "parting": ["Ta–O 1.96 Å, order 0.89", "H–Cl 1.32 Å, order 0.89"], "forming": ["Ta–Cl 4.06 Å, order 0.04", "H–O 1.71 Å, order 0.07"], "charge_on_the_first_reactants_atoms_e": 0.09}]}], "rates": {"°C": [100, 200, 300, 400], "log10_rate_constant_cm3_per_molecule_and_s": {"ωB97M-V": [-10.5, -11.1, -11.6, -11.9], "PW6B95-D3(BJ)": [-10.9, -11.5, -11.8, -12.1], "PBE0-D3(BJ)": [-9.7, -10.3, -10.9, -11.3], "r²SCAN-D4": [-9.6, -10.2, -10.7, -11.2], "range": [1.3, 1.3, 1.1, 0.9]}, "ωB97M-V_log10_chance_per_collision": [-1.0, -1.8, -2.2, -2.6], "ωB97M-V_limited_at_300_°C_by": "a saddle", "ωB97M-V_tunnelling_factor_at_the_highest_saddle": [1.0, 1.0, 1.0, 1.0]}, "doubts": ["Some of these results are doubtful; see the notes after them."], "notes_on_the_results": {"doubts": ["Its highest saddle lies below the free reactants in electronic energy, where transition-state theory overstates the rate. No barrier was sought on the way into the complex before it."]}, "run_times": ["search over shapes, conformers and spins, with the learned potential OrbMol-v2 (26 atoms): 218 s on 16 vCPUs (AMD EPYC).", "ωB97X-D3(BJ) relaxations and vibrations, and single points in four functionals, in PySCF, 2 runs (22 to 26 atoms): 1,996 to 2,160 s each on 16 vCPUs (AMD EPYC).", "search over shapes, conformers and spins, with the learned potential OrbMol-v2, 3 runs (2 to 22 atoms): 10 to 108 s each on 4 vCPUs (AMD EPYC).", "ωB97X-D3(BJ) relaxations and vibrations, and single points in four functionals, in PySCF, 2 runs (2 to 6 atoms): 8 to 31 s each on 4 vCPUs (AMD EPYC).", "search for a reaction's path, with the learned potential OrbMol-v2, 2 runs (28 atoms): 836 to 995 s each on 16 vCPUs (Intel Xeon).", "ωB97X-D3(BJ) saddle search and vibrations, and single points in four functionals, in PySCF (28 atoms): 3,882 s on 16 vCPUs (AMD EPYC).", "ωB97X-D3(BJ) relaxation of a complex, its vibrations, and single points in four functionals, in PySCF, 2 runs (28 atoms): 3,888 to 4,364 s each on 16 vCPUs (AMD EPYC)."]}